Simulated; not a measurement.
{"material": "I-4 ZnGa₂Te₄(100) on P-4m2 InGaAs₂(001) [zincblende (100)]", "family": "junctions of semiconductors and insulators", "design": {"substrate": "InGaAs2", "film": "ZnGa2Te4", "fit": 1}, "method": "One abrupt interface between two stoichiometric slabs in vacuum, at 0 K, with the film strained to the substrate. Indices are on the axes of each space group's standard setting. Each crystal was relaxed beforehand in r²SCAN+rVV10 in VASP. The learned potential PET-MAD ranked its faces and endings, and with D3 chose the arrangement, and but for magnetic metals and some other magnets set the film's thinning and inner displacements and each slab's far face, which DFT holds as they are. r²SCAN+rVV10 in our DFT code (PAW, 480 eV, dipole correction) relaxed up to 6 Å on each side of the interface, and the same atoms of each slab alone, for up to three pairs of endings. The values are those of the pair with the highest work of separation less the cost of its two cuts, which is the potential's less what the bare slabs gain in DFT. Band edges are those of the unstrained bulk crystals in HSE06, plus any spin–orbit shift from r²SCAN in VASP, lined up by the atoms' potentials in each slab's middle, and followed to the interface along any field there.", "check_against_measurements": {"summary": "The valence offsets were compared with published measurements on 103 pairs, whatever face was measured, and the conduction offsets on 40, many of them derived from measured gaps. They were 0.91 and 0.93 eV off (root mean square). Half of the valence offsets were within 0.38 eV, but 19 missed by over 1 eV, and the worst by 3.9 eV. Sorted afterwards, those with a face that is said to be made neutral by a partly filled plane, or with a warning of a field, did no better than predicting no change, and those with a gap of over 6 eV were about 1.2 eV off. The work and the dipole are unchecked. About a fifth of the library was added after this comparison: most of its magnets, ordered alloys and semimetals, every crystal of over 24 atoms, and those with Pr, Nd or a noble gas.", "properties": {"valence offset": {"bar": "missed, with a mean error in a change of 0.92 eV, against a bar of 0.35 and 1.76 for predicting no change", "least_change_taken_as_resolved": "0.95 eV"}, "conduction offset": {"bar": "missed, with a mean error in a change of 0.70 eV, against a bar of 0.35 and 1.42 for predicting no change", "least_change_taken_as_resolved": "0.95 eV"}}}, "warnings": ["Under this face, InGaAs₂'s ordered cell has planes with unlike shares of In and Ga, where a random alloy's are alike. So its bare levels and the values belong to this ordering and ending, and needn't be the alloy's.", "InGaAs₂ is a small ordered cell, which stands for a crystal whose mixed atoms are usually disordered. Its gap and band edges may differ from a random one's by a few tenths of an eV.", "Nothing tests how far the two crystals would react in time, or whether this interface could be grown. Other faces, endings or oxygen contents can give very different values."], "caution": "Some of these results are doubtful; see the notes after them.", "substrate": {"formula": "InGaAs2", "space_group": "P-4m2", "lattice_lengths_A": [4.129, 4.129, 5.929], "face": "(001)", "cells_in_the_ending": 2, "outer_planes_before_relaxing": "In, As₂ at 1.6 Å, Ga₂ at 3.0 Å", "on_the_relaxed_bare_face": "each element's outermost atom lies at a depth of 0.0 Å for In, 0.3 Å for As and 1.8 Å for Ga", "hse06_gap_eV": 0.56, "r2scan_rvv10_gap_without_spin_orbit_coupling_eV": 0.33, "spin_orbit_coupling_included": true, "bare_ionisation_energy_eV": 4.53, "bare_electron_affinity_eV": 3.97}, "film": {"formula": "ZnGa2Te4", "space_group": "I-4", "lattice_lengths_A": [5.977, 5.977, 11.822], "face": "(100)", "cells_in_the_ending": 1, "outer_planes_before_relaxing": "Te₂, ZnGa₂ at 1.6 Å, Te₄ at 3.1 Å (the cut goes through a plane of Te₄, and leaves it partly filled, with Te₂)", "on_the_relaxed_bare_face": "each element's outermost atom lies at a depth of 0.0 Å for Te, 1.5 Å for Ga and 2.0 Å for Zn", "note": "The lattice lengths are the unstrained crystal's, and the bare levels the strained film's.", "hse06_gap_eV": 1.54, "r2scan_rvv10_gap_without_spin_orbit_coupling_eV": 1.39, "spin_orbit_coupling_included": true, "bare_ionisation_energy_eV": 5.69, "bare_electron_affinity_eV": 4.15}, "fit": "1 cell of ZnGa₂Te₄(100) on 4 of InGaAs₂(001), with [010] along [110], in 68.2 Å² and 120 atoms; the film is strained by −1.2% and −2.3% in the plane and +1.8% along its normal", "values": {"valence_offset_eV": -1.46, "conduction_offset_eV": -0.48, "work_of_separation_J_per_m2": 0.36, "shortest_distance_across_A": 3.01, "interface_dipole_eV": -0.3, "alignment": "staggered (type II), with the lower conduction edge in ZnGa₂Te₄ and the higher valence edge in InGaAs₂"}, "standard_errors": {"work_of_separation_J_per_m2": 0.02, "valence_offset_eV": 0.2, "conduction_offset_eV": 0.2, "interface_dipole_eV": 0.28, "shortest_distance_across_A": 0.08}, "definitions": {"valence_offset_eV": "The film's valence edge less the substrate's.", "conduction_offset_eV": "The film's conduction edge less the substrate's.", "work_of_separation_J_per_m2": "The energy to part the interface into two relaxed slabs, with the film still strained.", "shortest_distance_across_A": "The shortest distance between an atom of the substrate and one of the film.", "interface_dipole_eV": "How far joining raises the film's levels against the substrate's, from where a common vacuum level puts them.", "standard_errors": "Rough allowances for tied endings, a field in a slab, charge in r²SCAN's bands or a semimetal's gap on the k-mesh. They aren't statistical, and leave out the method's own error."}, "search": ["the learned potential PET-MAD, with D3's dispersion, relaxed 32 placings of 2 pairs of endings, and has a work of separation of 0.38 J/m² for this one", "InGaAs₂(001) is made neutral by a partly filled outer plane, and ends, before relaxing and in 2 cells of its face, in In, As₂ at 1.6 Å, Ga₂ at 3.0 Å", "ZnGa₂Te₄ ends, before relaxing and in one cell of its face, in Te₂, ZnGa₂ at 1.6 Å, Te₄ at 3.1 Å (the cut goes through a plane of Te₄, and leaves it partly filled, with Te₂)", "InGaAs₂'s indices are on its ordered cell's axes, and its (001) is the (100) face of its parent zincblende"], "other_endings": ["in the same DFT with InGaAs₂ ending in Ga, As₂ at 1.4 Å, In₂ at 3.0 Å, which ranks 0.00 J/m² behind: valence offset −1.48 eV, conduction offset −0.50 eV, dipole −0.68 eV and work of separation 0.31 J/m², with a bare ionisation energy of 4.89 eV for InGaAs₂ and Te–Ga nearest across (its joined cell's furthest atom, of Ga, moved 1.28 Å; less sure, for charge in r²SCAN's own bands, a rearranged joined cell and a rearranged bare slab)", "another pair of endings ties with the first, in this ranking or in the potential's alone, so its values could have come first"], "bonding": "shortest distance across 3.01 Å (Te–In, the film's atom first); contacts within 1.17 times their covalent radii and 0.7 Å of both atoms' shortest: Te–In 2.9 per nm² at 3.01–3.15 Å", "structure": {"cell_A": [[4.129, 4.129, 0.0], [-8.257, 8.257, 0.0], [0.0, 0.0, 64.0]], "symbols": "In As As Ga Ga As As In In As As Ga Ga As As In In As As Ga Ga As As In In As As Ga Ga As As In In As As Ga Ga As As In In As As Ga Ga As As In In As As Ga Ga As As In In As As Ga Ga As As In Te Te Zn Ga Ga Te Te Te Te Zn Ga Ga Te Te Te Te Zn Ga Ga Te Te Te Te Zn Ga Ga Te Te Te Te Zn Ga Ga Te Te Te Te Zn Ga Ga Te Te Te Te Zn Ga Ga Te Te Te Te Zn Ga Ga Te Te", "substrate_atoms": 64, "positions_from_the_learned_potential_A": [[-0.0, 0.0, 7.77], [0.0, 5.79, 8.02], [0.0, 2.47, 8.02], [-2.07, 6.19, 9.47], [2.06, 6.19, 9.47], [2.08, 4.13, 10.87], [-2.08, 4.13, 10.87], [0.0, 0.0, 12.47], [0.0, 4.13, 12.47], [0.0, 6.19, 14.07], [0.0, 2.06, 14.07], [-2.06, 6.19, 15.43], [-2.06, 2.06, 15.43], [2.06, 4.13, 16.8], [-2.06, 4.13, 16.8], [0.0, 0.0, 18.4], [0.0, 4.13, 18.4], [0.0, 6.19, 20.0], [0.0, 2.06, 20.0], [-2.06, 6.19, 21.36], [-2.06, 2.06, 21.36], [2.06, 4.13, 22.72], [-2.06, 4.13, 22.72], [0.0, 0.0, 24.33], [0.0, 4.13, 24.33], [-0.04, 6.18, 25.92], [0.03, 2.08, 25.92], [-2.15, 6.25, 27.32], [-2.07, 2.07, 27.27], [2.48, 4.15, 28.73], [-2.49, 4.12, 28.73], [-0.01, 4.13, 28.92], [-4.13, 4.13, 7.77], [-4.13, 9.92, 8.02], [-4.13, 6.6, 8.02], [-6.19, 10.32, 9.47], [-2.06, 10.32, 9.47], [-2.05, 8.26, 10.87], [-6.2, 8.26, 10.87], [-4.13, 4.13, 12.47], [-4.13, 8.26, 12.47], [-4.13, 10.32, 14.07], [-4.13, 6.19, 14.07], [2.06, 2.06, 15.43], [-6.19, 6.19, 15.43], [-2.06, 8.26, 16.8], [-6.19, 8.26, 16.8], [-4.13, 4.13, 18.4], [-4.13, 8.26, 18.4], [-4.13, 10.32, 20.0], [-4.13, 6.19, 20.0], [2.06, 2.06, 21.36], [-6.19, 6.19, 21.36], [-2.06, 8.26, 22.72], [-6.19, 8.26, 22.72], [-4.13, 4.13, 24.33], [-4.13, 8.26, 24.33], [-4.1, 10.32, 25.91], [-4.16, 6.2, 25.9], [-6.13, 10.28, 27.32], [-6.19, 6.19, 27.34], [-1.75, 8.26, 28.72], [-6.51, 8.26, 28.74], [-4.12, 8.26, 29.71], [0.21, 2.14, 56.23], [-0.06, 6.33, 56.14], [0.02, 0.69, 54.19], [0.11, 7.81, 54.12], [0.11, 4.16, 54.7], [-2.18, 8.4, 53.09], [-5.96, 8.36, 53.05], [-1.87, 4.1, 52.83], [2.01, 4.39, 52.82], [-2.01, 6.32, 51.43], [2.14, 2.18, 51.43], [-6.12, 6.31, 51.41], [-0.08, 2.18, 50.01], [0.21, 6.3, 49.98], [-4.07, 10.28, 49.82], [-4.05, 6.44, 49.8], [0.07, 0.11, 48.39], [-4.07, 4.24, 48.38], [0.07, 4.23, 48.38], [-2.14, 8.37, 46.97], [-5.98, 8.37, 46.94], [-2.01, 4.08, 46.78], [2.14, 4.38, 46.76], [-1.99, 6.3, 45.35], [2.13, 2.17, 45.34], [-6.12, 6.3, 45.33], [-0.08, 2.18, 43.92], [0.21, 6.3, 43.9], [-4.07, 10.28, 43.73], [-4.05, 6.44, 43.72], [0.07, 0.11, 42.3], [-4.07, 4.24, 42.3], [0.07, 4.23, 42.29], [-2.14, 8.37, 40.88], [-5.98, 8.37, 40.86], [-2.01, 4.08, 40.69], [2.14, 4.38, 40.68], [-1.99, 6.3, 39.26], [2.13, 2.17, 39.26], [-6.12, 6.3, 39.25], [-0.08, 2.18, 37.84], [0.21, 6.3, 37.82], [-4.07, 10.28, 37.65], [-4.05, 6.44, 37.64], [0.02, 0.11, 36.26], [-4.04, 4.23, 36.23], [0.07, 4.23, 36.23], [-2.15, 8.48, 34.85], [-5.98, 8.24, 34.85], [-1.98, 4.04, 34.58], [2.1, 4.4, 34.53], [-2.49, 6.35, 33.51], [-5.62, 10.35, 33.51], [-6.09, 6.28, 33.03], [-4.09, 10.76, 31.5], [-4.02, 5.93, 31.53]], "relaxed_positions_A": [[-0.0, 0.0, 7.77], [0.0, 5.79, 8.02], [0.0, 2.47, 8.02], [-2.07, 6.19, 9.47], [2.06, 6.19, 9.47], [2.08, 4.13, 10.87], [-2.08, 4.13, 10.87], [0.0, 0.0, 12.47], [0.0, 4.13, 12.47], [0.0, 6.19, 14.07], [0.0, 2.06, 14.07], [-2.06, 6.19, 15.43], [-2.06, 2.06, 15.43], [2.06, 4.13, 16.8], [-2.06, 4.13, 16.8], [0.0, 0.0, 18.4], [0.0, 4.13, 18.4], [0.0, 6.19, 20.0], [0.0, 2.06, 20.0], [-2.06, 6.19, 21.36], [-2.06, 2.06, 21.36], [2.06, 4.13, 22.72], [-2.06, 4.13, 22.72], [0.0, 0.0, 24.33], [0.0, 4.13, 24.33], [-0.03, 6.18, 25.93], [0.02, 2.07, 25.93], [-2.12, 6.23, 27.31], [-2.07, 2.08, 27.28], [2.46, 4.14, 28.74], [-2.47, 4.12, 28.75], [-0.01, 4.15, 29.03], [-4.13, 4.13, 7.77], [-4.13, 9.92, 8.02], [-4.13, 6.6, 8.02], [-6.19, 10.32, 9.47], [-2.06, 10.32, 9.47], [-2.05, 8.26, 10.87], [-6.2, 8.26, 10.87], [-4.13, 4.13, 12.47], [-4.13, 8.26, 12.47], [-4.13, 10.32, 14.07], [-4.13, 6.19, 14.07], [2.06, 2.06, 15.43], [-6.19, 6.19, 15.43], [-2.06, 8.26, 16.8], [-6.19, 8.26, 16.8], [-4.13, 4.13, 18.4], [-4.13, 8.26, 18.4], [-4.13, 10.32, 20.0], [-4.13, 6.19, 20.0], [2.06, 2.06, 21.36], [-6.19, 6.19, 21.36], [-2.06, 8.26, 22.72], [-6.19, 8.26, 22.72], [-4.13, 4.13, 24.33], [-4.13, 8.26, 24.33], [-4.12, 10.31, 25.93], [-4.15, 6.2, 25.91], [-6.16, 10.3, 27.33], [-6.19, 6.17, 27.34], [-1.71, 8.25, 28.73], [-6.5, 8.24, 28.75], [-4.09, 8.26, 29.62], [0.21, 2.14, 56.19], [-0.06, 6.33, 56.1], [0.02, 0.69, 54.15], [0.11, 7.81, 54.08], [0.11, 4.16, 54.67], [-2.18, 8.4, 53.05], [-5.96, 8.36, 53.01], [-1.87, 4.1, 52.79], [2.01, 4.39, 52.78], [-2.01, 6.32, 51.39], [2.14, 2.18, 51.39], [-6.13, 6.31, 51.37], [-0.08, 2.18, 49.97], [0.21, 6.3, 49.95], [-4.07, 10.27, 49.78], [-4.05, 6.44, 49.76], [0.07, 0.1, 48.35], [-4.07, 4.24, 48.34], [0.07, 4.23, 48.34], [-2.14, 8.37, 46.93], [-5.98, 8.37, 46.9], [-2.01, 4.08, 46.74], [2.14, 4.38, 46.72], [-1.99, 6.3, 45.31], [2.13, 2.17, 45.3], [-6.12, 6.3, 45.3], [-0.08, 2.18, 43.89], [0.21, 6.3, 43.86], [-4.07, 10.27, 43.7], [-4.05, 6.44, 43.68], [0.07, 0.1, 42.27], [-4.07, 4.24, 42.26], [0.07, 4.23, 42.25], [-2.14, 8.37, 40.84], [-5.98, 8.37, 40.82], [-2.01, 4.08, 40.65], [2.14, 4.38, 40.64], [-1.99, 6.3, 39.22], [2.13, 2.17, 39.22], [-6.12, 6.3, 39.21], [-0.08, 2.18, 37.8], [0.21, 6.3, 37.78], [-4.07, 10.27, 37.61], [-4.05, 6.44, 37.6], [0.04, 0.12, 36.18], [-4.06, 4.23, 36.17], [0.08, 4.23, 36.18], [-2.16, 8.51, 34.8], [-5.98, 8.25, 34.78], [-1.98, 4.08, 34.55], [2.1, 4.39, 34.5], [-2.51, 6.39, 33.44], [-5.59, 10.36, 33.38], [-6.1, 6.3, 32.93], [-4.06, 10.87, 31.37], [-4.01, 5.88, 31.46]], "largest_force_eV_per_A": 0.05}, "notes_on_the_results": {"known_limit": "Our DFT code often warns that a k-mesh, which is shifted off Γ, lacks the crystal's symmetry. For 107 bulk crystals with that warning, the HSE06 gaps were within 0.1 eV of VASP's. Its effect on the slabs is untested. ", "warnings": ["InGaAs₂'s bare levels, and so the dipole, are those of its partly filled plane, and may be far from a real surface's. So may the line-up, where the crystals hardly bond.", "ZnGa₂Te₄'s bare levels, and so the dipole, are those of its partly filled plane, and may be far from a real surface's. So may the line-up, where the crystals hardly bond.", "In r²SCAN's narrower gaps the two crystals' bands overlap, so charge that passes between them may make the offsets too small.", "The joined cell has rearranged, moving an atom of In in InGaAs₂ by 1.2 Å, and another search could end elsewhere."]}, "run_times": ["structure search with the learned potential PET-MAD and D3 (120 atoms): 180 s on 16 vCPUs (Intel Xeon).", "r²SCAN+rVV10 potentials and edges of a bulk crystal in our DFT code, 2 runs (4 to 7 atoms): 6 to 7 s each on 16 vCPUs (AMD EPYC).", "HSE06 band edges of a bulk crystal in our DFT code, 2 runs (4 to 7 atoms): 7 to 13 s each on 16 vCPUs (AMD EPYC).", "r²SCAN+rVV10 relaxation of a slab in our DFT code, 5 runs (56 to 120 atoms): 83 to 825 s each on 16 vCPUs (AMD EPYC, Intel Xeon).", "r²SCAN+rVV10 single point of a slab in our DFT code, 5 runs (56 to 120 atoms): 53 to 675 s each on 16 vCPUs (AMD EPYC, Intel Xeon)."]}